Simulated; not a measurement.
{"formula": "Ac3InGa5O14", "space_group": "P321", "property": "orbital make-up of the electronic states", "method": {"name": "r²SCAN, with Löwdin's projections of the states", "program": "our DFT code", "known_error": "In our tests on 61 crystals, our DFT code and VASP agreed within 0.05 eV on a centre and 1 point on a share nine times in ten, but another choice of orbitals often changes a share by 10 to 60% of itself, and typically moves a centre by 0.1 eV, or by 0.3 for an early metal's d and 0.7 for a metal's p."}, "notes": ["Our DFT code projects the states on free atoms' orbitals, made orthogonal by Löwdin's method, and our own script averages over energy, so counts and shares are approximate.", "A shell's centre is the mean energy of the middle 80% of its filled states, over all its element's atoms, and its marks are the means around their 10% and 90% points. Its count includes its share of the bonds, so a formally empty shell has one too.", "What a shell has below the lowest energy that is counted, as in the 2s bands of N, O and F, is left out, so its count can be short.", "Energies are from the Fermi level, and states are counted down to −12 eV, or −17 for In 5s and Ga 4s. A shell may have gaps between its marks, so its centre is a mean and needn't be a level. Weight in a distant band can pull a mark far out, and the centre too.", "Densities of states are of both spins, and are converged to about 5%, except beside narrow peaks and in dips. Those at the Fermi level are averaged over about 0.1 eV, so beside a steep edge they take in its tail.", "The rest of the states lies in shells that aren't named, such as most elements' outer s, or in no orbital, as between the atoms. Most metals' empty p shells aren't projected on, so their neighbours' counts and shares take in part of that weight.", "The d shell of Ac is wide enough to take in part of the neighbours' states, so its weight in the filled states and at the Fermi level can be too high.", "The f shell of Ac is empty in the free atom, so its count is mixed in from other states, and its weight in the filled states and at the Fermi level depends much on the projection.", "These states are calculated without spin–orbit coupling, which would split In 5p.", "The remaining notes are on the crystal's structure and ground state.", "Without a U, r²SCAN can turn an insulating oxide or halide with moments into a metal.", "r²SCAN can give a metal moments that are too large, or that the real one lacks, and can choose the wrong order."], "caution": "The crystal's structure or ground state is in some doubt; see the notes after the results.", "structure": {"cell": {"a": 8.434, "c": 5.259}, "sites": [["In", "1a", 0, 0, 0], ["Ga", "2d", "1/3", "2/3", 0.4727], ["Ga", "3f", 0.755, 0, 0.5], ["Ac", "3e", 0.4274, 0, 0], ["O", "2d", "1/3", "2/3", 0.8168], ["O", "6g", 0.0863, 0.2297, 0.7499], ["O", "6g", 0.1522, 0.694, 0.3137]], "relaxed_in": "r²SCAN", "starting_structure": "a guess, made by putting other elements into another crystal's structure, and relaxing or resizing it with learned potentials"}, "values": {"filled_shells": {"In 5s": {"electrons_per_atom": 0.5, "centre_eV": -4.5, "lower_mark_eV": -5.4, "upper_mark_eV": -2.8}, "In 5p": {"electrons_per_atom": 0.7, "centre_eV": -2.63, "lower_mark_eV": -4.0, "upper_mark_eV": -1.2}, "Ga 4s": {"electrons_per_atom": 0.5, "centre_eV": -4.98, "lower_mark_eV": -6.7, "upper_mark_eV": -3.4}, "Ga 4p": {"electrons_per_atom": 0.8, "centre_eV": -2.85, "lower_mark_eV": -4.7, "upper_mark_eV": -1.5}, "Ac 6d": {"electrons_per_atom": 1.0, "centre_eV": -2.23, "lower_mark_eV": -4.5, "upper_mark_eV": -0.8}, "Ac 5f": {"electrons_per_atom": 0.4, "centre_eV": -1.9, "lower_mark_eV": -4.9, "upper_mark_eV": -0.5}, "O 2p": {"electrons_per_atom": 4.9, "centre_eV": -1.72, "lower_mark_eV": -4.3, "upper_mark_eV": -0.4}}, "states_at_the_fermi_level_per_eV_per_atom": 0.45, "mean_states_per_eV_per_atom_in_ranges_from_the_fermi_level": {"−1.5 to 0 eV": 1.09, "−0.3 to 0 eV": 0.69, "0 to 0.3 eV": 0.15, "0 to 1.5 eV": 0.029}, "shares_at_the_fermi_level_percent": {"O 2p": 93, "Ac 6d": 1, "Ac 5f": 1, "the rest": 4}, "states_at_the_fermi_level_per_eV_per_atom_of_its_element": {"In 5s": 0.0, "In 5p": 0.014, "Ga 4s": 0.001, "Ga 4p": 0.007, "Ac 6d": 0.035, "Ac 5f": 0.034, "O 2p": 0.7}}, "ground_state": {"method": "r²SCAN", "program": "our DFT code", "energy_above_hull_meV_per_atom": 44, "magnetic_order": "ferromagnetic"}, "notes_on_the_results": {"notes": ["Within 1.5 eV of the Fermi level the density of states, per eV and atom and averaged over about 0.1 eV, is highest (1.46) at −0.70 eV. It stays above half of that from −1.88 to −0.18 eV, which reaches beyond those 1.5 eV. Within 1.5 eV of the Fermi level it is lowest (0.000) at the upper end of that range.", "The remaining notes are on the crystal's structure and ground state.", "The ground state's Fermi level lies less than 0.1 eV below a gap of about 3.7 eV, with 1 hole between them for every 23 atoms. A functional without exact exchange, or a high symmetry, can spread out a carrier that the real crystal traps."]}, "run_times": {"this_property": ["Our DFT code, r²SCAN single point with density of states (23 atoms, 175 k-points, 1,053-point k-mesh for the density of states, spin-polarised): 7.4 min on 16 vCPUs (Intel Xeon)."]}}